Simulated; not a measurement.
{"property": "local vibrational modes of a defect", "host": "monoclinic HfO₂", "formula": "HfO2", "defect": "an interstitial C", "symbol": "C_i", "charge": "+4", "space_group_of_the_host": "P2_1/c", "series": ["Local modes of an interstitial atom in monoclinic HfO₂", "Local modes of C_i in monoclinic HfO₂, by charge", "Local modes of C_i(+4) across hosts"], "method": "Every value is calculated by DFT, and not measured, in the plane-wave PAW program VASP 6.6.1, and is in the meta-GGA r²SCAN unless it's under another method's name. The cell has 96 sites, on the lattice of r²SCAN in our DFT code, with one mean-value k-point, a cutoff of 500 eV and the PAW files C_GW_new, Hf_sv_GW and O_GW_new. Its charge has a uniform background, and its forces no correction for that. Each run began with a rough one in PBEsol, from neutral atoms, whose mismatch in charge can set off a BRMIX warning there. The form and spin that it starts from were the lowest at this charge in HSE06, in a search of many sites, shapes and spins in our DFT code, in which this charge is stable for some Fermi levels. That leaves out states whose carrier spreads into the host's bands. Such a search misses a lower form in about 4% of cases. r²SCAN relaxed that start, and moved the light atom (C#1) by ±0.02 Å along three axes. The other force constants began as the perfect supercell's in r²SCAN, with guessed springs for new bonds. Those that a local mode needs were then calculated, by further moves along it, until at least 95% of it lay along calculated moves. That analysis is by our own code. To compare methods, the screened hybrid HSE06 and the GGAs PBEsol and RPBE were each set to relax the defect in that cell, and to move it there along the highest of those modes, up to three (only the highest of a degenerate set), allowing for a small change in their shape. All keep that one lattice. Each method's own would change its values. There is no dispersion term, spin–orbit coupling, temperature or zero-point expansion of the lattice.", "lab_check": "For modes of heavier atoms, r²SCAN passed a check against 45 measured lines in semiconductors, with none in an oxide. It found no mode for one. Its harmonic values of the rest were 2.0% off on average and 9% at worst, and its changes between defects in one host were 8% off, with the right sign in 269 of the 270 that were over 3%. HSE06 was about 2% off, and PBEsol and RPBE 3 to 4% too low. Over both H and heavier atoms, 45 isotope shifts were 4.6% off. Most of the measured lines were read in abstracts, reviews and tables, and no mode in a gap of the host's bands was among them.", "known_error": "In 95 defects in oxides, nitrides and other crystals with wide gaps, a cell of about twice this size changed local modes by 0.5% on average and 2.6% at most, but for one that relaxed otherwise. A 2×2×2 k-mesh changed those of about 120 defects by 0.2% on average and 3% at most. Harder PAW files at 950 eV changed 115 defects' modes by 0.5% on average and 7% at most. Moving every atom changed three defects' by at most 0.2%. A mode near a band's edge can count as local in one cell and not in another, and one can be missed if it's weakly localised, above all in a gap, or if it lies mostly on a displaced neighbour. Under 1,000 cm⁻¹ HSE06's values, which come from its forces, are now and then rough. ", "definitions": "A local mode here lies outside the perfect crystal's phonon bands (over 1% above their top, or in a gap and 2.5% clear of them), and has at least 30% of its kinetic energy on the light atoms and their neighbours. The defect's other atoms may have modes of their own, which are given apart, and only where they were calculated and lie over 2% above the bands. The point group is that of the atoms within about 3 Å of the defect, to 0.05 Å. Modes that it makes degenerate are given as one, at their mean, since the cell's shape and its k-points can split them, and can lower the point group too. Wavenumbers are harmonic unless they're called anharmonic, and are for each element's commonest isotope. Whether a mode shows in infrared absorption or Raman scattering isn't calculated. A light atom's force constants and own wavenumbers are with every other atom held, along its three principal axes, and aren't lines of a spectrum. Its quartiles are those of the wavenumbers among which its kinetic energy along that axis is shared once all atoms move. Inside the host's bands these are rough, since they rest mostly on the perfect crystal's force constants, and are no sharp lines. A small v is a vacancy.", "notes": ["In the search r²SCAN preferred a somewhat different structure, so in r²SCAN this one may be metastable."], "structure_in_r²SCAN": {"shape": "One C lies between the sites, with 4 O at 1.39 to 1.43 Å and 4 Hf at 2.61 to 2.81 Å. Of the host's other atoms, these have drawn apart: Hf–O from 2.14 to 2.90 Å, O–Hf from 2.16 to 2.95 Å and Hf–O from 2.14 to 2.79 Å.", "point_group": "C1", "atoms_Å": {"C#1": "0.000 0.000 0.000", "O#2": "0.183 1.108 -0.817", "O#3": "0.728 -1.022 -0.606", "O#4": "0.477 0.089 1.312", "O#5": "-1.385 -0.338 0.135", "Hf#6": "-1.439 1.059 1.902", "Hf#7": "2.262 0.505 -1.303", "Hf#8": "-0.996 -2.295 -0.923", "Hf#9": "1.650 -1.831 1.349"}, "largest_force_left_eV/Å": 0.009}, "electrons_in_r²SCAN": {"net_spin_μB": 0, "least_gap_within_one_spin_at_the_k_point_eV": 4.77, "energies_of_other_net_spins_above_it_unrelaxed_eV": {"2 μB": 4.79}}, "top_of_the_host's_phonon_bands_in_r²SCAN": "820 cm⁻¹, from the force constants of a perfect cell of 144 sites. Those lack the long-range field of the longest longitudinal optical waves, which may lie higher, or in a gap. Without that field a gap among the optical bands can also close, and a mode in it then isn't listed.", "local_modes": [{"r²SCAN_wavenumber_cm⁻¹": 1100, "degeneracy": 1, "lies": "34% above the host's phonon bands", "shares_of_its_kinetic_energy": {"C#1": 0.8, "O#3": 0.1, "O#2": 0.03, "O#4": 0.03, "O#5": 0.02}, "moves_for_a_longest_of_1": {"C#1": "-0.40 0.78 0.48", "O#2": "0.08 -0.16 -0.04", "O#3": "0.13 -0.23 -0.15", "O#4": "0.04 -0.13 -0.11", "O#5": "0.05 -0.12 -0.07"}, "changes_of_bonds_with_those_moves": {"C#1–O#2": -0.38, "C#1–O#3": 1.29, "C#1–O#4": -0.46, "C#1–O#5": -0.27, "C#1–Hf#6": -0.89, "C#1–Hf#7": 0.43, "C#1–Hf#8": 0.7, "C#1–Hf#9": 0.52}, "isotopes_in_r²SCAN": [{"change": "¹³C in place of ¹²C at C#1", "wavenumber_cm⁻¹": 1066, "shift_cm⁻¹": -34.3}, {"change": "¹⁸O in place of ¹⁶O at O#3", "wavenumber_cm⁻¹": 1095, "shift_cm⁻¹": -5.4}], "by_method_cm⁻¹": {"r²SCAN": 1100, "HSE06": 1158, "PBEsol": 1080, "RPBE": 1064}, "methods'_range_as_%_of_their_mean": 8.6}, {"r²SCAN_wavenumber_cm⁻¹": 1022, "degeneracy": 1, "lies": "25% above the host's phonon bands", "shares_of_its_kinetic_energy": {"C#1": 0.78, "O#2": 0.11, "O#3": 0.03, "O#4": 0.02}, "moves_for_a_longest_of_1": {"C#1": "-0.28 -0.59 0.76", "O#2": "0.05 0.26 -0.20", "O#3": "0.10 0.07 -0.13", "O#4": "0.02 0.06 -0.13", "O#5": "0.00 0.07 -0.10"}, "changes_of_bonds_with_those_moves": {"C#1–O#2": 1.29, "C#1–O#4": -0.69, "C#1–O#5": -0.51, "C#1–Hf#6": -0.47, "C#1–Hf#7": 0.73, "C#1–Hf#8": -0.35, "C#1–Hf#9": -0.59}, "isotopes_in_r²SCAN": [{"change": "¹³C in place of ¹²C at C#1", "wavenumber_cm⁻¹": 991, "shift_cm⁻¹": -30.8}, {"change": "¹⁸O in place of ¹⁶O at O#2", "wavenumber_cm⁻¹": 1016, "shift_cm⁻¹": -5.9}], "by_method_cm⁻¹": {"r²SCAN": 1022, "HSE06": 1080, "PBEsol": 1009, "RPBE": 1001}, "methods'_range_as_%_of_their_mean": 7.6}, {"r²SCAN_wavenumber_cm⁻¹": 984, "degeneracy": 1, "lies": "20% above the host's phonon bands", "shares_of_its_kinetic_energy": {"C#1": 0.74, "O#4": 0.11, "O#3": 0.06, "O#2": 0.03}, "moves_for_a_longest_of_1": {"C#1": "-0.87 -0.16 -0.46", "O#2": "0.16 0.07 0.03", "O#3": "0.25 0.00 0.04", "O#4": "0.24 0.05 0.23", "O#5": "0.07 0.03 0.09"}, "changes_of_bonds_with_those_moves": {"C#1–O#3": 0.25, "C#1–O#4": 1.04, "C#1–O#5": -0.9, "C#1–Hf#7": 0.55, "C#1–Hf#8": -0.63, "C#1–Hf#9": 0.63}, "isotopes_in_r²SCAN": [{"change": "¹³C in place of ¹²C at C#1", "wavenumber_cm⁻¹": 956, "shift_cm⁻¹": -27.9}], "by_method_cm⁻¹": {"r²SCAN": 984, "HSE06": 1043, "PBEsol": 963, "RPBE": 954}, "methods'_range_as_%_of_their_mean": 9.1}, {"r²SCAN_wavenumber_cm⁻¹": 887, "degeneracy": 1, "lies": "8% above the host's phonon bands", "motion": "It's mostly a motion of other atoms, with under a tenth of its kinetic energy on C#1.", "shares_of_its_kinetic_energy": {"O#3": 0.34, "O#2": 0.27, "O#4": 0.21, "O#5": 0.13, "C#1": 0.03}, "moves_for_a_longest_of_1": {"C#1": "0.33 0.13 -0.07", "O#2": "-0.14 0.81 -0.34", "O#3": "0.21 -0.91 -0.36", "O#4": "0.13 0.14 0.76", "O#5": "-0.61 -0.13 0.00"}, "changes_of_bonds_with_those_moves": {"C#1–O#2": 0.64, "C#1–O#3": 0.83, "C#1–O#4": 0.71, "C#1–O#5": 0.97, "C#1–Hf#6": 0.18, "C#1–Hf#7": -0.35, "C#1–Hf#8": 0.2}, "isotopes_in_r²SCAN": [{"change": "¹³C in place of ¹²C at C#1", "wavenumber_cm⁻¹": 885, "shift_cm⁻¹": -1.5}]}], "light_atoms_in_r²SCAN": [{"atom": "C#1", "neighbours_Å": {"O#2": 1.389, "O#3": 1.394, "O#4": 1.399, "O#5": 1.432, "Hf#6": 2.61, "Hf#7": 2.659, "Hf#8": 2.666, "Hf#9": 2.81}, "principal_axes": [{"axis": "0.43 -0.74 -0.52", "force_constant_eV/Å²": 44.1, "own_wavenumber_cm⁻¹": 1000, "quartiles_cm⁻¹": [1100, 1100, 1100]}, {"axis": "-0.32 -0.67 0.68", "force_constant_eV/Å²": 38.0, "own_wavenumber_cm⁻¹": 928, "quartiles_cm⁻¹": [1020, 1020, 1020]}, {"axis": "0.84 0.13 0.52", "force_constant_eV/Å²": 34.5, "own_wavenumber_cm⁻¹": 885, "quartiles_cm⁻¹": [890, 980, 980]}]}], "bonds_by_method_Å": {"mean from C#1 to O#2, O#3, O#4 and O#5": {"r²SCAN": 1.403, "HSE06": 1.394, "PBEsol": 1.406, "RPBE": 1.413}}, "host_crystal": {"primitive_cell_Å": ["5.1136 0.0000 -0.0068", "0.0000 5.1816 0.0000", "-0.8647 0.0000 5.2237"], "supercell_matrices": {"96 sites": [[0, 0, -2], [2, 0, 1], [-1, -2, 0]]}}, "run_times": ["r²SCAN relaxation, force constants and local modes, in VASP, in the small cell (97 atoms): 4,168 s on 16 vCPUs (AMD EPYC).", "HSE06 relaxation and displacements, in VASP, in the small cell (97 atoms): 6,132 s on 32 vCPUs (AMD EPYC).", "PBEsol relaxation and displacements, in VASP, in the small cell (97 atoms): 1,494 s on 16 vCPUs (AMD EPYC).", "RPBE relaxation and displacements, in VASP, in the small cell (97 atoms): 1,567 s on 16 vCPUs (AMD EPYC).", "r²SCAN single point at another spin, in VASP, in the small cell (97 atoms): 201 s on 32 vCPUs (Intel Xeon)."]}